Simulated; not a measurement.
{"formula": "Sr3Rh7Si2", "space_group": "R-3m", "property": "Bader charges", "method": {"name": "r²SCAN, with Bader's analysis of the density", "program": "our DFT code", "known_error": "In our tests on over 100 crystals, our DFT code's and VASP's mean charges of an element differed by 0.01 e in the median, and by about 0.3 e at most, in perchlorates, where our DFT code's match a calculation with all the electrons."}, "notes": ["Sites are numbered by element in the order of the structure's list, and are given only where an element's atoms differ by 0.05 e or more.", "A Bader charge is not an oxidation state: in a salt it's usually smaller, and in an alloy it also counts how the atoms share the space.", "Our own script averages the atoms' charges, and gives any maximum of the density on a bond between two like atoms of a non-metal or metalloid to those atoms.", "Electrons between the atoms, as in an electride, count as an atom's unless the density has a maximum there."], "structure": {"cell": {"a": 5.603, "c": 23.82}, "sites": [["Sr", "3a", 0, 0, 0], ["Sr", "6c", 0, 0, 0.1411], ["Rh", "3b", 0, 0, 0.5], ["Rh", "18h", 0.1634, 0.8366, 0.4063], ["Si", "6c", 0, 0, 0.3324]], "relaxed_in": "r²SCAN", "starting_structure": "a guess, made by putting other elements into another crystal's structure, and relaxing or resizing it with learned potentials"}, "values": {"mean_charges_e": {"Sr": 1.32, "Rh": -0.84, "Si": 0.95}, "charges_of_unlike_sites_e": {"Sr1": 1.36, "Sr2": 1.3, "Rh1": -0.69, "Rh2": -0.86}, "mean_basin_volumes_Å3": {"Sr": 17.2, "Rh": 20.5, "Si": 10.4}}, "ground_state": {"method": "r²SCAN", "program": "our DFT code", "energy_above_hull_meV_per_atom": 0, "magnetic_order": "none"}, "run_times": {"this_property": ["Our DFT code, r²SCAN single point with Bader charges (12 atoms, 500 k-points): 43 s on 4 vCPUs (AMD EPYC)."]}}